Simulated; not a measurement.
{"title": "Diffusion of Zn through Ti₂AlN, as an interstitial", "series": ["Guests in Ti₂AlN, between the sites", "Zn in conducting nitrides, between the sites"], "method": "Plane-wave PAW DFT in our DFT code, in a neutral periodic cell of the ideal crystal, of fixed size, at 0 K, with no zero-point energy or spin–orbit coupling. The learned potential PET-OMat-S 1.0 proposed starting structures, and gives none of the values. r²SCAN relaxed them with quicker settings: a 2×2×2 k-mesh, a smearing of 0.2 eV, coarser grids, larger cores for a host's late metals, and plane waves that fade out around 390 eV. r²SCAN's energies are single points at those structures, on a 6×6×5 mesh (interpolated from a coarser one) with that cutoff at 510 eV and a search for lower electronic and magnetic states, and are extrapolated from a smearing of 0.1 eV to none. PBEsol, RPBE and optB86b-vdW gave single points on the coarse mesh, with spin only where r²SCAN has moments and with those structures stretched to each one's own lattice, and take r²SCAN's correction for the mesh.", "search": "The potential found 19 forms and tried 63 paths between them. r²SCAN then made 17 relaxations, screened the saddles that could matter by single points, and made 7 climbing-image elastic bands, from bent starts. No saddle's vibrations were calculated. The search lets the guest push out a host atom that stays near, but adds no other defect to the ideal crystal. This is diffusion through the perfect lattice, while in a real film grain boundaries are often much faster.", "definitions": "The migration barrier is the highest saddle of the lowest path found on which the guest can travel without end, over the defect's lowest form. The highest saddle over the guest's own element is the solution energy plus the barrier. The guest comes from hexagonal close-packed Zn. A relaxation volume is by how much the defect would swell the crystal at a fixed shape (which the bulk modulus also assumes), and directions are on the conventional cell's three axes.", "known_errors": "Interstitials' barriers in compounds haven't been checked against measurements. In tests, a final mesh 1.6 times as dense moved 9 barriers by 0.01 eV on average (0.4% of their size, and 0.03 eV at most), and 21 vacancies' formation energies by 0.03 eV on average (1.4% of their size, and 0.13 eV at most). Cells of twice the size moved 14 barriers by 0.09 eV on average (3.0% of their size, and 0.39 eV at most), and 12 vacancies' formation energies by 0.07 eV on average (2.3% of their size, and 0.29 eV at most). VASP in our DFT code's place moved 7 barriers by 0.01 eV on average (0.3% of their size, and 0.02 eV at most), and 4 vacancies' formation energies by 0.01 eV on average (0.3% of their size, and 0.02 eV at most). The search can miss a lower path or form. Of 53 routes that a test searched again, twice as hard and with other potentials, 4 ended with a saddle or a resting form over 0.1 eV lower, and 2 with one that much higher, by up to 23% of the barrier. ", "host": {"name": "Ti₂AlN", "structure": "layered MAX phase", "space_group": "P6_3/mmc (194)", "r²SCAN lattice constants, Å": [2.977, 2.977, 13.621], "r²SCAN bulk modulus, GPa": 167, "supercell": "128 sites, at least 11.91 Å from their images", "formation energy, eV per atom": {"r²SCAN": -1.3, "PBEsol": -1.29, "RPBE": -1.07, "optB86b-vdW": -1.28}, "r²SCAN mean Bader charges, e": {"Ti": 1.36, "Al": -0.84, "N": -1.88}}, "values": {"migration barrier, eV": {"r²SCAN": 0.39, "PBEsol": 0.37, "RPBE": 0.3, "optB86b-vdW": 0.34}, "solution energy, eV": {"r²SCAN": 1.55, "PBEsol": 1.63, "RPBE": 1.69, "optB86b-vdW": 1.6}, "highest saddle over the guest's own element, eV": {"r²SCAN": 1.93, "PBEsol": 2.01, "RPBE": 1.99, "optB86b-vdW": 1.94}, "directions": "That barrier is for travel within the (0 0 1) plane or any equivalent.", "migration barrier in all three dimensions (an upper bound), eV": {"r²SCAN": 6.91, "PBEsol": 6.79, "RPBE": 6.35, "optB86b-vdW": 6.64}, "agreement": "r²SCAN, PBEsol, RPBE and optB86b-vdW put the migration barrier from 0.30 to 0.39 eV, a spread of 23% of r²SCAN's value."}, "rates": {"about": "Each is log₁₀ of a rate in s⁻¹, as ν exp(−E/kT) with that functional's energy. ν is 1.8 THz, the frequency in a sine-shaped well of the limiting hop's r²SCAN height, length and mass. That leaves out the entropy and the number of equivalent hops, which can add two or more decades, and an error of 0.1 eV is 0.75 decades at 400 °C.", "one interstitial's passages over the highest saddle": {"100 °C": {"r²SCAN": 7.0, "PBEsol": 7.2, "RPBE": 8.2, "optB86b-vdW": 7.7}, "400 °C": {"r²SCAN": 9.4, "PBEsol": 9.5, "RPBE": 10.0, "optB86b-vdW": 9.7}, "800 °C": {"r²SCAN": 10.4, "PBEsol": 10.5, "RPBE": 10.8, "optB86b-vdW": 10.7}}}, "the lowest form, in r²SCAN": {"form": "The guest lies off the sites, 1.71 Å from the nearest.", "guest's nearest atoms' distances, Å": {"Al": [2.24, 2.24, 2.25], "Ti": [2.77, 2.77, 2.77, 2.77, 2.78, 2.78]}, "guest's Bader charge, e": -2.39, "guest's Bader volume, Å³": 22.5, "guest's moment, μB": 0.0, "relaxation volume, Å³": 10.3, "atoms around the guest (x y z from it, Å)": "Al -1.93 1.14 0.00; Al 0.03 -2.24 0.00; Al 1.94 1.12 0.00; Ti -1.47 -0.85 2.19; Ti -1.47 -0.85 -2.19; Ti 1.49 -0.85 2.18; Ti 0.01 1.71 2.18; Ti 1.49 -0.85 -2.18; Ti 0.01 1.71 -2.18; N 0.01 0.01 3.39; N 0.01 0.01 -3.39; Al -3.02 -1.75 0.00"}, "the highest saddle, in r²SCAN": {"on a hop in which": "the guest moves 2.96 Å", "guest's nearest atoms' distances, Å": {"Al": [2.22, 2.5, 2.51], "Ti": [2.54, 2.55]}, "guest's moment, μB": 0.0, "relaxation volume, Å³": 11.2, "atoms around the guest (x y z from it, Å)": "Al -0.01 -2.22 0.00; Al 1.52 1.99 0.00; Al -1.55 1.98 0.00; Ti -0.01 1.10 -2.30; Ti -0.01 1.10 2.30; Ti 1.47 -1.55 -2.20; Ti 1.47 -1.55 2.20; Al 2.99 -0.66 0.00; Ti -1.50 -1.55 -2.19; Ti -1.50 -1.55 2.20; Al -3.04 -0.66 0.00"}, "path": {"about": "Energies here are r²SCAN's with the quicker settings, over form A, which is the lowest with the final ones. These hops can be repeated without end, and each round advances the guest by 2.58 Å along [2 1 0] on average.", "forms": {"A": {"energy, eV": 0.0, "form": "The guest lies off the sites, 1.71 Å from the nearest."}}, "hops": [{"from": "A", "to": "A", "in which": "the guest moves 2.96 Å", "top, eV": 0.38}]}, "run_times": ["r²SCAN relaxation of the perfect supercell, in our DFT code (128 atoms): 70 s on 16 vCPUs (AMD EPYC).", "r²SCAN single points at the full cutoff, on the fine mesh with a search for lower electronic states, and on the coarse mesh, in our DFT code (128 atoms): 373 s on 32 vCPUs (AMD EPYC).", "single points in PBEsol, RPBE, optB86b-vdW, in our DFT code (128 atoms): 147 s on 8 vCPUs (AMD EPYC).", "relaxations of a reference crystal or molecule in each functional, in our DFT code, 10 runs (1 to 8 atoms): 6 to 39 s each on 8 vCPUs (AMD EPYC, Intel Xeon).", "a search for forms and paths with the learned potential PET-OMat-S 1.0, which only proposes structures (129 atoms): 1,551 s on 8 vCPUs (AMD EPYC).", "a stretch of the search for the lowest path, which is many r²SCAN relaxations and elastic bands, in our DFT code (129 atoms): 289 s on one H100.", "r²SCAN single points at the full cutoff, on the fine mesh with a search for lower electronic states, and on the coarse mesh, in our DFT code, 3 runs (129 atoms): 39 to 41 s each on one H100.", "single points in PBEsol, RPBE, optB86b-vdW, in our DFT code (129 atoms): 41 s on one H100."]}